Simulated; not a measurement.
{"property": "segregation of a dopant, solute or vacancy to a planar fault", "host": "TaSi2", "host_structure": "C40", "fault": "stacking fault on (0 0 0 1), with a shift of 1/6[2 -1 -1 0]", "guest": "Cr on a site of Ta", "series": ["Guests on sites of Ta at the stacking fault on (0 0 0 1), with a shift of 1/6[2 -1 -1 0] in C40 TaSi2"], "definition": "A segregation energy is that of the cell with the guest at a site, less that with it at the reference, 12.1 Å from the fault's middle. A negative one means that the fault binds the guest.", "method": "r²SCAN, with plane waves and PAW, in a fixed periodic cell of 144 sites, in which the faults lie 26 Å apart and the guest 9.6 Å from its images. The learned potential PET-MAD, which knows no charge, relaxed 15 starts, with the guest or its neighbours pushed off each site. r²SCAN relaxed every atom, from each ideal site, keeping each start's symmetry. The plane waves faded out smoothly about a cutoff of 480 eV, with Gaussian smearing of 0.2 eV, and energies are taken to zero width. It was relaxed on 3×3×1 k-points, and its energy is on 8×8×2. The DFT code's search for lower electronic states ran on each final structure, on the coarser mesh, and included magnetic ones. PBEsol and RPBE repeated the main sites as single points on r²SCAN's structures, at 390 and 390 eV. The structures were scaled by 0.998 for PBEsol and 1.011 for RPBE, which brings the pure host to that functional's own volume. There is no spin–orbit coupling, and no vibration or temperature. Neighbours are listed out to 3.11 Å, or to 1.22 times the nearest one's distance if that is more.", "known_errors": "These segregation energies haven't been checked against measurements. Wider or longer cells, or denser k-meshes, moved the energies of ten substitutional solutes in nonmagnetic elemental metals by 0.005 eV (5%) on average, and at most by 0.02. Larger cells weren't tried in compounds. A search with three times the starts and no symmetry changed one of 13 cases drawn at random, none of them an interstitial, by over 0.01 eV. That was Ni in TiN, by 0.06, which can leave its site in several directions. A metal's expansion is an estimate, corrected by the finer mesh's stress and a guessed stiffness, and can differ by 0.05 Å from its relaxed structure's.", "doubts": ["Some of these results are doubtful; see the notes after them."], "segregation_energy_on_the_site_nearest_the_fault's_middle_eV": {"r2SCAN": 0.285, "PBEsol": 0.203, "RPBE": 0.218}, "agreement": "The methods agree on the sign. They span 0.082, or 35% of their mean size.", "lowest_site_near_the_fault": {"height_ang": -1.16, "segregation_energy_eV": {"r2SCAN": -0.024, "PBEsol": -0.027, "RPBE": -0.019}}, "sites": [{"height_ang": 1.11, "segregation_energy_eV": {"r2SCAN": 0.285, "PBEsol": 0.203, "RPBE": 0.218}, "r2SCAN": {"without_the_guest": {"neighbours_ang": "4 Si at 2.636, 4 Si at 2.745, 2 Si at 2.783", "bader_charge_e": 0.92}, "neighbours_ang": "2 Si at 2.562, 2 Si at 2.567, 2 Si at 2.710, 2 Si at 2.723, 2 Si at 2.763", "move_off_the_site_ang": 0.01, "bader_charge_e": 0.58, "moment_muB": 1.2, "segregation_on_the_coarser_mesh_eV": 0.292}}, {"height_ang": -1.16, "segregation_energy_eV": {"r2SCAN": -0.024, "PBEsol": -0.027, "RPBE": -0.019}, "r2SCAN": {"without_the_guest": {"neighbours_ang": "2 Si at 2.582, 2 Si at 2.677, 2 Si at 2.698, 2 Si at 2.718, 2 Si at 2.861", "bader_charge_e": 0.93}, "neighbours_ang": "2 Si at 2.500, 2 Si at 2.621, 2 Si at 2.657, 2 Si at 2.682, 2 Si at 2.865", "move_off_the_site_ang": 0.01, "bader_charge_e": 0.61, "moment_muB": 1.63, "segregation_on_the_coarser_mesh_eV": -0.047}}, {"height_ang": -3.3, "segregation_energy_eV": {"r2SCAN": 0.023}, "r2SCAN": {"without_the_guest": {"neighbours_ang": "2 Si at 2.615, 2 Si at 2.623, 4 Si at 2.713, 2 Si at 2.849", "bader_charge_e": 0.95}, "neighbours_ang": "2 Si at 2.537, 2 Si at 2.561, 4 Si at 2.669, 2 Si at 2.845", "move_off_the_site_ang": 0.02, "bader_charge_e": 0.62, "moment_muB": 1.64, "segregation_on_the_coarser_mesh_eV": 0.001}}, {"height_ang": -12.06, "segregation_energy_eV": {"r2SCAN": -0.008}, "r2SCAN": {"without_the_guest": {"neighbours_ang": "4 Si at 2.604, 4 Si at 2.724, 2 Si at 2.825", "bader_charge_e": 0.94}, "neighbours_ang": "4 Si at 2.538, 4 Si at 2.679, 2 Si at 2.825", "move_off_the_site_ang": 0.0, "bader_charge_e": 0.62, "moment_muB": 1.51, "segregation_on_the_coarser_mesh_eV": -0.022}}, {"height_ang": 12.11, "role": "the reference", "stands_at_eV": 0.0, "r2SCAN": {"without_the_guest": {"neighbours_ang": "4 Si at 2.604, 4 Si at 2.724, 2 Si at 2.825", "bader_charge_e": 0.94}, "neighbours_ang": "4 Si at 2.539, 4 Si at 2.678, 2 Si at 2.824", "move_off_the_site_ang": 0.0, "bader_charge_e": 0.62, "moment_muB": 1.51}}], "change_in_the_fault's_energy_for_each_percent_of_those_sites_mJ_per_m2": {"about": "It's an estimate for dilute guests spread at random, with no segregation. One part sums the energies on the 3 atomic planes of Ta nearest the fault, and is uncertain by about 0.2, from the reference alone. The other is from the fault's own stress, as each per cent changes the lattice by −0.044%, taken as alike along all axes.", "r2SCAN": 0.0, "its_parts": {"from_the_sites": 2.3, "from_the_lattice": -2.3}}, "relaxation_volume_at_the_reference_from_the_cell's_pressure_r2SCAN_ang3": -5.8, "clean_fault_r2SCAN": {"energy_mJ_per_m2": 368, "expansion_along_the_normal_ang": 0.12, "volume_for_each_site_ang3": 14.46}, "perfect_crystal_r2SCAN": {"space_group": "P6_222 (180)", "unstrained_cell_to_which_the_indices_refer": {"a_ang": 4.776, "b_ang": 4.776, "c_ang": 6.558, "alpha": 90.0, "beta": 90.0, "gamma": 120.0}, "bulk_modulus_at_fixed_shape_and_sites_GPa": 196}, "structures_r2SCAN": {"about": "The atoms are those nearest the guest, in Å from it, with z along the fault's normal.", "cell_ang": [[9.552, 0.0, 0.0], [-4.776, 8.273, 0.0], [-1.194, 2.068, 26.35]], "at_a_height_of_1.11_ang": ["Cr 0.000 0.000 0.000", "Si 1.137 -0.735 2.175", "Si -1.138 0.738 2.175", "Si 1.140 -0.757 -2.171", "Si -1.144 0.754 -2.172", "Si 2.351 -1.349 0.007", "Si -2.353 1.347 0.006", "Si 2.367 1.344 0.008", "Si -2.368 -1.345 0.009", "Si -0.003 2.762 0.007", "Si 0.000 -2.763 0.006", "Ta -1.192 -2.069 2.264", "Ta 1.193 2.071 2.264", "Ta 1.191 2.069 -2.270", "Ta -1.197 -2.073 -2.270", "Si -1.205 3.324 -2.218", "Si 1.201 -3.326 -2.218", "Si 1.216 -3.360 2.219", "Si -1.217 3.363 2.220", "Si 3.587 0.792 -2.221", "Si -3.590 -0.794 -2.221", "Si 3.601 0.767 2.221", "Si -3.602 -0.764 2.222", "Si 0.000 -1.281 -4.421", "Si -0.006 1.282 -4.421", "Si 0.073 -1.406 4.413", "Si -0.074 1.409 4.413", "Ta 3.569 -2.052 -2.266", "Ta 3.573 -2.053 2.262", "Ta -3.574 2.048 -2.267"], "at_the_reference": ["Cr 0.000 0.000 0.000", "Si 0.047 1.357 2.144", "Si -1.151 -0.720 -2.145", "Si -0.046 -1.359 2.144", "Si 1.154 0.719 -2.145", "Si -2.290 -1.386 0.005", "Si 0.056 2.678 -0.005", "Si 2.292 1.386 0.006", "Si -0.054 -2.678 -0.004", "Si -2.445 1.411 0.000", "Si 2.447 -1.412 0.000", "Ta -1.197 2.074 -2.182", "Ta -2.395 0.000 2.185", "Ta 1.200 -2.076 -2.182", "Ta 2.396 -0.001 2.185", "Si 2.328 2.716 2.183", "Si -2.327 -2.718 2.183", "Si 1.191 3.373 -2.183", "Si -1.188 -3.375 -2.183", "Si -2.444 2.718 2.180", "Si -3.577 0.758 -2.180", "Si 3.580 -0.758 -2.180", "Si 2.446 -2.720 2.180", "Si -1.191 -0.762 4.365", "Si 1.192 0.760 4.365", "Si 0.062 1.414 -4.368", "Si -0.058 -1.416 -4.368", "Ta -3.564 -2.055 -2.169", "Ta 3.567 2.054 -2.169", "Ta -0.003 4.115 2.171"]}, "notes_on_the_results": {"doubts": ["In PBEsol the largest moments at the main sites are 0, 0 and 0 μB, unlike r²SCAN's, so its energies are of another magnetic state.", "In RPBE the largest moments at the main sites are 0.44, 0 and 0.57 μB, unlike r²SCAN's, so its energies are of another magnetic state."]}, "run_times": ["r²SCAN relaxation of the perfect crystal, in the DFT code (9 atoms): 55 s on 8 vCPUs (AMD EPYC).", "a search of a boundary's structures on the learned potential PET-MAD (36 atoms): 29 s on 16 vCPUs (AMD EPYC).", "r²SCAN relaxation of a fault, with single points of it and of the perfect crystal, in the DFT code (36 atoms): 494 s on 16 vCPUs (AMD EPYC).", "a search of a guest's sites and forms on the learned potential PET-MAD (144 atoms): 65 s on 16 vCPUs (AMD EPYC).", "r²SCAN runs of the wide cell without a guest, in the DFT code (144 atoms): 300 s on 32 vCPUs (AMD EPYC).", "r²SCAN runs of the wide cell without a guest, in the DFT code (144 atoms): 1,024 s on 16 vCPUs (Intel Xeon).", "r²SCAN relaxation and single point of a guest at one site, in the DFT code, 5 runs (144 atoms): 79 to 92 s each on one H100.", "PBEsol search for the perfect crystal's volume, in the DFT code (9 atoms): 19 s on 8 vCPUs (AMD EPYC).", "PBEsol single points on r²SCAN's structures, in the DFT code, 3 runs (144 atoms): 42 to 50 s each on one H100.", "RPBE search for the perfect crystal's volume, in the DFT code (9 atoms): 19 s on 8 vCPUs (AMD EPYC).", "RPBE single points on r²SCAN's structures, in the DFT code, 3 runs (144 atoms): 56 to 61 s each on one H100."]}